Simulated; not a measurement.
{"material": "F-43m TaRuSb(110) on Pnma La₂S₃(101)", "family": "junctions of semiconductors and insulators", "design": {"substrate": "La2S3", "film": "TaRuSb", "fit": 1}, "method": "Our DFT code. r²SCAN+rVV10 with PAW at 480 eV and a dipole correction, on two stoichiometric slabs that meet at one interface, in vacuum. A metal's slab is about 12 Å thick, and another's about 18 to 22 Å, or less in the densest crystals. The learned potential PET-MAD, with D3, thins the strained film, relaxes each slab's far face, and searches the placings of a few stored endings. It moves a magnetic metal, and some other magnets, only as a whole, and those thin as a usual metal does. For up to three pairs of endings, DFT then relaxes up to 6 Å on each side of the interface, with the rest of the film rigid, and the same atoms of each slab alone. The values are those of the pair with the highest work of separation less the cost of its two cuts, which is the potential's less what the bare slabs gain in DFT. Band edges are the unstrained bulk crystals' in HSE06, plus spin–orbit shifts from r²SCAN in VASP where an element is as heavy as Cu (in a magnet, only with Se, Br, Te or I). They are lined up by the atoms' potentials in each slab's middle, and followed to the interface along any field there. Where a metal's carriers enter r²SCAN's own bands, they are read just behind the relaxed atoms. The crystals were relaxed once beforehand in VASP's r²SCAN+rVV10, and PET-MAD ranked their faces.", "check_against_measurements": {"summary": "The valence offsets were compared with published measurements on 103 pairs, whatever face was measured, and the conduction offsets on 40, many of them derived from measured gaps. They were 0.91 and 0.93 eV off (root mean square). Half of the valence offsets were within 0.38 eV, but 19 missed by over 1 eV, and the worst by 3.9 eV. Sorted afterwards, those with a face that is said to be made neutral by a partly filled plane, or with a warning of a field, did no better than predicting no change, and those with a gap of over 6 eV were about 1.2 eV off. The work and the dipole are unchecked. About a fifth of the library was added after this comparison: most of its magnets, ordered alloys and semimetals, every crystal of over 24 atoms, and those with Pr, Nd or a noble gas.", "properties": {"valence offset": {"bar": "missed, with a mean error in a change of 0.92 eV, against a bar of 0.35 and 1.76 for predicting no change", "least_change_taken_as_resolved": "0.95 eV"}, "conduction offset": {"bar": "missed, with a mean error in a change of 0.70 eV, against a bar of 0.35 and 1.42 for predicting no change", "least_change_taken_as_resolved": "0.95 eV"}}}, "known_limit": "Our DFT code often warns that a k-mesh, which is shifted off Γ, lacks the crystal's symmetry. For 107 bulk crystals with that warning, the HSE06 gaps were within 0.1 eV of VASP's. Its effect on the slabs is untested.", "no_result": "The band edges of bulk La₂S₃ couldn't be calculated, so no DFT was run on the interface. The electrons did not reach self-consistency.", "run_times": ["r²SCAN+rVV10 potentials and edges of a bulk crystal in our DFT code, 2 runs (3 to 20 atoms): 5 to 9 s each on 16 vCPUs (AMD EPYC).", "HSE06 band edges of a bulk crystal in our DFT code (20 atoms): 6 s on 60 vCPUs (AMD EPYC).", "HSE06 band edges of a bulk crystal in our DFT code (3 atoms): 8 s on 16 vCPUs (AMD EPYC).", "structure search with the learned potential PET-MAD and D3 (179 atoms): 381 s on 16 vCPUs (AMD EPYC)."]}